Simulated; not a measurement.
{"reaction": "Ti(CH3)Cl3 + SiH(CH3)3 → TiH(CH3)Cl2 + SiCl(CH3)3", "what": "Exchange of ligands in the gas: Cl on Ti changes places with H on the Si of SiH(CH3)3.", "about": "One reaction of two uncharged molecules in the gas. The first is a precursor for atomic layer or chemical vapour deposition, a fragment of one or the product of its earlier exchanges, and the other a co-reactant, etchant, by-product or radical that it may meet. Such reactions run where doses overlap, and are only analogues of those on a surface. The reaction was listed by rule, so the same pair may react faster in another way, and its molecules may never have been made. Each is taken as a monomer, though some, such as BH3 and many of Al's, dimerise. Formulas show which atoms are joined, and no multiple bonds.", "method": {"program": "PySCF 2.15.1, in Gaussian basis sets with density fitting. Elements beyond Kr have scalar-relativistic core potentials, and lighter ones no relativity.", "search": "The learned potential OrbMol-v2 searched each molecule's shapes, conformers and spins. It sought the path from random guesses with the bonds half made, and by drawing the free molecules together, and followed each saddle down on both sides. Isomers of one complex are taken to interconvert freely.", "structures": "The lowest few forms of each molecule and the lowest path's saddles were relaxed in ωB97X-D3(BJ), in def2-TZVP with def2-SVP on C and H. So were that path's intermediates, and the reactants' complex and the deepest one where the potential binds them by over 34 kJ/mol, in one whole spin. That functional also gave the harmonic vibrations (by finite differences), the dipoles, the Mayer bond orders and the Hirshfeld charges, whose free atoms are spherical, spin-restricted Hartree–Fock ones.", "energies": "Single points on those structures in def2-TZVPD, with no counterpoise correction. ωB97M-V is the main method, and each molecule has the spin that is lowest in it. Open shells are unrestricted, and so is a singlet saddle, pair's complex or molecule with a partly filled d shell, where ωB97X-D3(BJ) finds that lower. Those states were tested for stability only in that functional, from which the others start. The d⁰ molecules of Cr, Ru and Os were tested too, unless a doubt says otherwise, but are taken as open shells only where all four functionals prefer that by 8 kJ/mol or more, since exact exchange favours it. Other singlet molecules are restricted and untested. r²SCAN has no exact exchange, and usually puts barriers too low. Spin–orbit coupling is left out, but for the levels of free O, OH and halogen atoms, which are from separate first-order PBE0 runs in our DFT code.", "CCSD(T)": "On restricted Hartree–Fock orbitals with a frozen core, in def2-TZVPP, plus MP2's change on going to def2-QZVPP. It isn't extrapolated to a complete basis. Transition metals' outer s and p shells, and the d shells of Ga to Br and In to I, are correlated in these valence bases with no counterpoise correction, which overbinds their saddles and complexes (by up to 26 kJ/mol, or 39%, in a few tests in MP2).", "thermal_terms": "Ideal gases at 1 bar, of rigid rotors with unscaled harmonic vibrations, each in one conformer. The entropy of modes under about 100 cm⁻¹ is damped by Grimme's formula. All the methods share these terms.", "rates": "Transition-state theory from the free reactants over each saddle, with Eckart's tunnelling. That is in series with their meeting, as hard spheres 5 Å across, and with the products' parting, by detailed balance with such a meeting (or for a single product, with its falling apart at kT/h). They're forward rates, in the limit of high pressure, with any complex in a steady state. An error of 10 kJ/mol changes one eightfold at 300 °C. The shared entropies' error can be tenfold too, and isn't in the spread."}, "known_errors": ["Against measurements on small molecules, ωB97M-V missed three of our five marks. Its reaction enthalpies are off by 7 kJ/mol on average (8%) in 27 cases with no transition metal, which passed, and by 20 (24%) in 14 with one, which missed. Its 16 rates of abstraction are off threefold on average, which passed. Its 12 other rates are off twentyfold, and their changes between like cases by 106%, which missed. The worst are its only two of transition metals: Ti(NMe2)4 with NH3 is ten million times too slow, for no known reason, and Fe(CO)4 with H2, which changes spin, 20,000 times too fast. Its 20 activation energies are off by 7 kJ/mol (42%), which missed. In that order CCSD(T), which lacks that Ti case, is off by 6%, 16%, elevenfold, eightfold and 21%. Four more cases have no calculated rate. Nearly all the rates are of silanes and germanes, and none is of Mo, W, Ru, Rh or Ir, nor of an exchange between centres, a silylation, an addition to an oxo or a transfer of O.", "In 47 random cases with a rate, most of them small, a separate search from other random starts gave one over ten times higher in 1 (2%), by 300,000 times, and over ten times lower in 2.", "DFT refines only the potential's lowest saddle for a stage, unless that fails. "], "molecules": {"Ti(CH3)Cl3": {"spin": "singlet", "reacting_bonds": ["Ti–Cl 2.17 Å, order 1.15"], "dipole_D": 1.74, "symmetry_number": 3}, "SiH(CH3)3": {"spin": "singlet", "reacting_bonds": ["Si–H 1.49 Å, order 0.94"], "charges_e": ["Si +0.36"], "dipole_D": 0.64, "symmetry_number": 3}, "TiH(CH3)Cl2": {"spin": "singlet", "reacting_bonds": ["Ti–H 1.68 Å, order 0.97"], "dipole_D": 1.76, "symmetry_number": 1}, "SiCl(CH3)3": {"spin": "singlet", "reacting_bonds": ["Si–Cl 2.08 Å, order 1.09"], "charges_e": ["Si +0.39"], "dipole_D": 2.32, "symmetry_number": 3}}, "reaction_enthalpy_at_298_K_kJ_mol": {"ωB97M-V": 66.9, "PW6B95-D3(BJ)": 79.0, "PBE0-D3(BJ)": 78.3, "r²SCAN-D4": 86.4, "CCSD(T)": 83.0, "range": "19.5 kJ/mol, 25% of their mean size", "signs": "agree"}, "of_which_zero_point_kJ_mol": -6.3, "reaction_entropy_at_298_K_J_mol_K": 16.4, "ωB97M-V_reaction_free_energy_at_1_bar_kJ_mol": {"100 °C": 60.8, "200 °C": 59.1, "300 °C": 57.4, "400 °C": 55.6}, "paths": [{"whole_spin": "singlet", "tries": 128, "path": "The lowest found. A lower one may exist.", "stages": [{"saddle_between": "the reactants' complex and the products' complex, by descents on the potential, whose saddle is like this one", "imaginary_mode_cm-1": "157i", "enthalpy_over_the_free_reactants_at_298_K_kJ_mol": {"ωB97M-V": 96.9, "PW6B95-D3(BJ)": 91.8, "PBE0-D3(BJ)": 87.2, "r²SCAN-D4": 96.3, "range": "9.7 kJ/mol, 10% of their mean size", "signs": "agree"}, "of_which_zero_point_kJ_mol": 6.0, "entropy_at_298_K_J_mol_K": -177.9, "parting": ["Ti–Cl 2.38 Å, order 0.67", "Si–H 1.70 Å, order 0.35"], "forming": ["Ti–H 1.71 Å, order 0.56", "Si–Cl 2.42 Å, order 0.53"], "other_bonds_between_the_two": ["Ti–Si 3.06 Å, order 0.22"], "charge_on_the_first_reactants_atoms_e": -0.11, "structure_Å": "Ti 0.00 0.00 0.00; C 1.22 0.16 -1.65; H 1.91 -0.69 -1.74; H 1.79 1.08 -1.42; H 0.66 0.29 -2.59; Cl -1.07 1.91 -0.17; Cl 1.58 -0.15 1.52; Cl -1.65 -1.38 1.02; C -2.53 -0.74 -2.26; H -3.26 -1.18 -2.97; H -3.07 -0.05 -1.60; H -1.79 -0.16 -2.83; Si -1.77 -2.14 -1.28; H -0.31 -1.29 -1.08; C -3.17 -3.25 -0.71; H -2.81 -4.03 -0.02; H -3.97 -2.69 -0.21; H -3.59 -3.76 -1.60; C -0.63 -3.29 -2.21; H 0.07 -2.74 -2.86; H -1.21 -4.00 -2.82; H -0.02 -3.87 -1.50"}]}], "rates": {"°C": [100, 200, 300, 400], "log10_rate_constant_cm3_per_molecule_and_s": {"ωB97M-V": [-29.4, -26.4, -24.5, -23.1], "PW6B95-D3(BJ)": [-28.7, -25.9, -24.0, -22.7], "PBE0-D3(BJ)": [-28.0, -25.3, -23.6, -22.3], "r²SCAN-D4": [-29.3, -26.4, -24.4, -23.0], "range": [1.4, 1.1, 0.9, 0.8]}, "ωB97M-V_log10_chance_per_collision": [-19.9, -17.0, -15.1, -13.7], "ωB97M-V_limited_at_300_°C_by": "a saddle", "ωB97M-V_tunnelling_factor_at_the_highest_saddle": [1.0, 1.0, 1.0, 1.0]}, "run_times": ["search over shapes, conformers and spins, with the learned potential OrbMol-v2, 4 runs (8 to 14 atoms): 17 to 29 s each on 4 vCPUs (AMD EPYC, Intel Xeon).", "ωB97X-D3(BJ) relaxations and vibrations, and single points in four functionals, in PySCF, 3 runs (8 to 14 atoms): 135 to 279 s each on 8 vCPUs (AMD EPYC, Intel Xeon).", "ωB97X-D3(BJ) relaxations and vibrations, and single points in four functionals, in PySCF (14 atoms): 213 s on 4 vCPUs (AMD EPYC).", "search for a reaction's path, with the learned potential OrbMol-v2, 2 runs (22 atoms): 654 to 735 s each on 16 vCPUs (AMD EPYC).", "ωB97X-D3(BJ) saddle search and vibrations, and single points in four functionals, in PySCF (22 atoms): 1,226 s on 16 vCPUs (AMD EPYC).", "CCSD(T) in a triple-zeta basis, and MP2 in that and a quadruple-zeta one, in PySCF, 3 runs (8 to 14 atoms): 234 to 796 s each on 8 vCPUs (AMD EPYC, Intel Xeon).", "CCSD(T) in a triple-zeta basis, and MP2 in that and a quadruple-zeta one, in PySCF (14 atoms): 504 s on 16 vCPUs (AMD EPYC)."]}